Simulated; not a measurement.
{"material": "P-3m1 Bi₄GeTe₇(0001) on Cm ScAl₃N₄(010) [wurtzite (11-20)]", "family": "junctions of semiconductors and insulators", "design": {"substrate": "ScAl3N4", "film": "Bi4GeTe7", "fit": 1}, "method": "Our DFT code. r²SCAN+rVV10 with PAW at 480 eV and a dipole correction, on two stoichiometric slabs that meet at one interface, in vacuum. A metal's slab is about 12 Å thick, and another's about 18 to 22 Å, or less in the densest crystals. The learned potential PET-MAD, with D3, thins the strained film, relaxes each slab's far face, and searches the placings of a few stored endings. It moves a magnetic metal, and some other magnets, only as a whole, and those thin as a usual metal does. For up to three pairs of endings, DFT then relaxes up to 6 Å on each side of the interface, with the rest of the film rigid, and the same atoms of each slab alone. The values are those of the pair with the highest work of separation less the cost of its two cuts, which is the potential's less what the bare slabs gain in DFT. Band edges are the unstrained bulk crystals' in HSE06, plus spin–orbit shifts from r²SCAN in VASP where an element is as heavy as Cu (in a magnet, only with Se, Br, Te or I). They are lined up by the atoms' potentials in each slab's middle, and followed to the interface along any field there. Where a metal's carriers enter r²SCAN's own bands, they are read just behind the relaxed atoms. The crystals were relaxed once beforehand in VASP's r²SCAN+rVV10, and PET-MAD ranked their faces.", "check_against_measurements": {"summary": "The valence offsets were compared with published measurements on 103 pairs, whatever face was measured, and the conduction offsets on 40, many of them derived from measured gaps. They were 0.91 and 0.93 eV off (root mean square). Half of the valence offsets were within 0.38 eV, but 19 missed by over 1 eV, and the worst by 3.9 eV. Sorted afterwards, those with a face that is said to be made neutral by a partly filled plane, or with a warning of a field, did no better than predicting no change, and those with a gap of over 6 eV were about 1.2 eV off. The work and the dipole are unchecked. About a fifth of the library was added after this comparison: most of its magnets, ordered alloys and semimetals, every crystal of over 24 atoms, and those with Pr, Nd or a noble gas.", "properties": {"valence offset": {"bar": "missed, with a mean error in a change of 0.92 eV, against a bar of 0.35 and 1.76 for predicting no change", "least_change_taken_as_resolved": "0.95 eV"}, "conduction offset": {"bar": "missed, with a mean error in a change of 0.70 eV, against a bar of 0.35 and 1.42 for predicting no change", "least_change_taken_as_resolved": "0.95 eV"}}}, "known_limit": "Our DFT code often warns that a k-mesh, which is shifted off Γ, lacks the crystal's symmetry. For 107 bulk crystals with that warning, the HSE06 gaps were within 0.1 eV of VASP's. Its effect on the slabs is untested.", "no_result": "The band edges of bulk Bi₄GeTe₇ couldn't be calculated, so no DFT was run on the interface. The electrons did not reach self-consistency.", "run_times": ["structure search with the learned potential PET-MAD and D3 (276 atoms): 674 s on 16 vCPUs (AMD EPYC).", "r²SCAN+rVV10 potentials and edges of a bulk crystal in our DFT code, 2 runs (8 to 12 atoms): 4 to 7 s each on 16 vCPUs (AMD EPYC).", "HSE06 band edges of a bulk crystal in our DFT code, 2 runs (8 to 12 atoms): 8 to 29 s each on 16 vCPUs (AMD EPYC).", "a step, with no result: 416 s on 16 vCPUs (AMD EPYC)."]}